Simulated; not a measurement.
{"formula": "Hf6ZnGa", "space_group": "P4/mmm", "property": "Bader charges", "method": {"name": "r²SCAN, with Bader's analysis of the density", "program": "our DFT code", "known_error": "In our tests on over 100 crystals, our DFT code's and VASP's mean charges of an element differed by 0.01 e in the median, and by about 0.3 e at most, in perchlorates, where our DFT code's match a calculation with all the electrons."}, "notes": ["A Bader charge is not an oxidation state: in a salt it's usually smaller, and in an alloy it also counts how the atoms share the space.", "Our own script averages the atoms' charges, and gives any maximum of the density on a bond between two like atoms of a non-metal or metalloid to those atoms.", "Electrons between the atoms, as in an electride, count as an atom's unless the density has a maximum there.", "The values leave out spin–orbit coupling."], "values": {"mean_charges_e": {"Hf": 0.43, "Zn": -1.19, "Ga": -1.39}, "mean_basin_volumes_Å3": {"Hf": 19.1, "Zn": 20.7, "Ga": 22.7}}, "structure": {"cell": {"a": 4.291, "c": 8.573}, "sites": [["Hf", "1a", 0, 0, 0], ["Hf", "1b", 0, 0, 0.5], ["Hf", "4i", 0, 0.5, 0.2501], ["Zn", "1c", 0.5, 0.5, 0], ["Ga", "1d", 0.5, 0.5, 0.5]], "relaxed_in": "r²SCAN", "starting_structure": "a guess, made by putting other elements into a known structure and scaling its cell"}, "ground_state": {"method": "r²SCAN", "program": "our DFT code", "energy_above_hull_meV_per_atom": 84, "magnetic_order": "none"}, "run_times": {"this_property": ["Our DFT code, r²SCAN single point with Bader charges (8 atoms, 512 k-points): 50 s on 4 vCPUs (Intel Xeon)."]}}